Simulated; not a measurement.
{"material": "Fm-3m NiO(100) on Fdd2 Sr₃As₄(110)", "family": "junctions of semiconductors and insulators", "design": {"substrate": "Sr3As4", "film": "NiO", "fit": 1}, "method": "One abrupt interface between two stoichiometric slabs in vacuum, at 0 K, with the film strained to the substrate. Indices are on the axes of each space group's standard setting. Each crystal was relaxed beforehand in r²SCAN+rVV10 in VASP. The learned potential PET-MAD ranked its faces and endings, and with D3 chose the arrangement, and but for magnetic metals and some other magnets set the film's thinning and inner displacements and each slab's far face, which DFT holds as they are. r²SCAN+rVV10 in our DFT code (PAW, 480 eV, dipole correction) relaxed up to 6 Å on each side of the interface, and the same atoms of each slab alone, for up to three pairs of endings. The values are those of the pair with the highest work of separation less the cost of its two cuts, which is the potential's less what the bare slabs gain in DFT. Band edges are those of the unstrained bulk crystals in HSE06, plus any spin–orbit shift from r²SCAN in VASP, lined up by the atoms' potentials in each slab's middle, and followed to the interface along any field there.", "check_against_measurements": {"summary": "The valence offsets were compared with published measurements on 103 pairs, whatever face was measured, and the conduction offsets on 40, many of them derived from measured gaps. They were 0.91 and 0.93 eV off (root mean square). Half of the valence offsets were within 0.38 eV, but 19 missed by over 1 eV, and the worst by 3.9 eV. Sorted afterwards, those with a face that is said to be made neutral by a partly filled plane, or with a warning of a field, did no better than predicting no change, and those with a gap of over 6 eV were about 1.2 eV off. The work and the dipole are unchecked. About a fifth of the library was added after this comparison: most of its magnets, ordered alloys and semimetals, every crystal of over 24 atoms, and those with Pr, Nd or a noble gas.", "properties": {"valence offset": {"bar": "missed, with a mean error in a change of 0.92 eV, against a bar of 0.35 and 1.76 for predicting no change", "least_change_taken_as_resolved": "0.95 eV"}, "conduction offset": {"bar": "missed, with a mean error in a change of 0.70 eV, against a bar of 0.35 and 1.42 for predicting no change", "least_change_taken_as_resolved": "0.95 eV"}}}, "known_limit": "Our DFT code often warns that a k-mesh, which is shifted off Γ, lacks the crystal's symmetry. For 107 bulk crystals with that warning, the HSE06 gaps were within 0.1 eV of VASP's. Its effect on the slabs is untested.", "warnings": ["HSE06 can miss a magnet's gap by over 1 eV. It makes those of iron(III)'s and chromium(III)'s oxides too wide, and those of manganese(II)'s compounds too narrow.", "Nothing tests how far the two crystals would react in time, or whether this interface could be grown. Other faces, endings or oxygen contents can give very different values."], "caution": "Some of these results are doubtful; see the notes after them.", "substrate": {"formula": "Sr3As4", "space_group": "Fdd2", "lattice_lengths_A": [14.872, 17.891, 5.984], "face": "(110)", "cells_in_the_ending": 1, "outer_planes_before_relaxing": "As, Sr₂ at 0.9 Å, As₃ at 1.8 Å, Sr₂ at 2.8 Å (the cut goes through a plane of As₂, and leaves it partly filled, with As)", "on_the_relaxed_bare_face": "each element's outermost atom lies at a depth of 0.0 Å for As and 0.8 Å for Sr", "hse06_gap_eV": 1.13, "r2scan_rvv10_gap_without_spin_orbit_coupling_eV": 0.83, "spin_orbit_coupling_included": true, "bare_ionisation_energy_eV": 4.06, "bare_electron_affinity_eV": 2.93}, "film": {"formula": "NiO", "space_group": "Fm-3m", "lattice_lengths_A": [4.149, 4.149, 4.149], "face": "(100)", "cells_in_the_ending": 1, "outer_planes_before_relaxing": "Ni₂O₂, Ni₂O₂ at 2.1 Å", "on_the_relaxed_bare_face": "each element's outermost atom lies at a depth of 0.0 Å for O and 0.0 Å for Ni", "space_group_note": "The group is that without the spins. The cell was relaxed in a magnetic order of lower symmetry.", "note": "The lattice lengths are the unstrained crystal's, and the bare levels the strained film's.", "hse06_gap_eV": 4.63, "r2scan_rvv10_gap_without_spin_orbit_coupling_eV": 2.4, "spin_orbit_coupling_included": false, "bare_ionisation_energy_eV": 6.07, "bare_electron_affinity_eV": 1.44}, "fit": "4 cells of NiO(100) on 1 of Sr₃As₄(110), with [011] along [001], in 69.6 Å² and 200 atoms; the film is strained by +1.9% and −0.8% in the plane and −0.1% along its normal", "values": {"valence_offset_eV": -1.65, "conduction_offset_eV": 1.84, "work_of_separation_J_per_m2": 0.86, "shortest_distance_across_A": 2.5, "interface_dipole_eV": 0.35, "alignment": "straddling (type I), with the lower conduction edge in Sr₃As₄ and the higher valence edge in Sr₃As₄"}, "standard_errors": {}, "definitions": {"valence_offset_eV": "The film's valence edge less the substrate's.", "conduction_offset_eV": "The film's conduction edge less the substrate's.", "work_of_separation_J_per_m2": "The energy to part the interface into two relaxed slabs, with the film still strained.", "shortest_distance_across_A": "The shortest distance between an atom of the substrate and one of the film.", "interface_dipole_eV": "How far joining raises the film's levels against the substrate's, from where a common vacuum level puts them."}, "search": ["the learned potential PET-MAD, with D3's dispersion, relaxed 32 placings, and has a work of separation of 0.54 J/m² for this one", "Sr₃As₄ ends, before relaxing and in one cell of its face, in As, Sr₂ at 0.9 Å, As₃ at 1.8 Å, Sr₂ at 2.8 Å (the cut goes through a plane of As₂, and leaves it partly filled, with As)", "NiO ends, before relaxing and in one cell of its face, in Ni₂O₂, Ni₂O₂ at 2.1 Å", "the potential has no spin, and was given Mg in place of Ni"], "other_endings": [], "bonding": "shortest distance across 2.50 Å (Ni–As, the film's atom first); contacts within 1.17 times their covalent radii and 0.7 Å of both atoms' shortest: Ni–As 2.9 per nm² at 2.50–2.60 Å, O–Sr 2.9 per nm² at 2.57–2.59 Å, Ni–Sr 5.7 per nm² at 3.14–3.27 Å", "magnetism": ["bulk NiO is antiferromagnetic, with 1.6 µB on Ni, which came lowest from 3 collinear starts in VASP's r²SCAN before it was relaxed, by 170 meV for each magnetic atom; longer and non-collinear orders weren't tried, and the real crystal's may differ", "in our DFT code's spheres, which differ from VASP's, its magnetic atoms nearest the interface have 1.5 to 1.6 µB on Ni, against 1.6 µB on Ni at the bare face; inside the slab they have 1.6 µB on Ni", "NiO's cells are counted as magnetic ones, and its slab's moments needn't cancel", "with spins started as in the bulk, the joined cell has 0.0 µB, and its parts 0.0"], "moments_of_the_structures_atoms_bohr_magnetons": [-0.0, 0.0, -0.0, -0.0, -0.0, -0.0, 0.0, -0.0, 0.0, 0.0, -0.0, -0.0, -0.0, -0.0, 0.0, -0.0, -0.0, -0.0, 0.0, -0.0, -0.0, 0.0, 0.0, 0.0, -0.0, -0.0, -0.0, 0.0, -0.0, -0.0, 0.0, 0.0, -0.0, -0.0, 0.0, -0.0, -0.0, 0.0, -0.0, -0.0, 0.0, -0.0, 0.0, 0.0, -0.0, 0.0, 0.0, -0.01, -0.0, -0.0, 0.0, -0.02, 0.0, 0.01, 0.0, -0.0, 1.57, 0.06, -1.57, -0.06, 1.58, -0.03, -1.58, 0.03, 1.57, 0.0, -1.57, -0.0, 1.57, -0.0, -1.57, 0.0, 1.57, -0.0, -1.57, 0.0, 1.57, 0.0, -1.57, 0.0, 1.56, 0.01, -1.57, 0.0, 1.57, -0.01, -1.57, -0.05, 1.52, -0.04, -1.52, 0.04, 1.57, 0.06, -1.57, -0.06, 1.58, -0.03, -1.58, 0.03, 1.57, 0.0, -1.57, -0.0, 1.57, -0.0, -1.57, 0.0, 1.57, -0.0, -1.57, 0.0, 1.57, -0.0, -1.57, -0.0, 1.57, -0.0, -1.56, 0.01, 1.57, 0.04, -1.55, 0.01, 1.49, -0.07, -1.49, 0.06, 1.57, 0.06, -1.57, -0.06, 1.58, -0.03, -1.58, 0.03, 1.57, 0.0, -1.57, -0.0, 1.57, -0.0, -1.57, 0.0, 1.57, -0.0, -1.57, 0.0, 1.57, 0.0, -1.57, -0.0, 1.57, -0.01, -1.56, 0.0, 1.56, 0.04, -1.57, -0.03, 1.54, -0.06, -1.55, 0.05, 1.57, 0.06, -1.57, -0.06, 1.58, -0.03, -1.58, 0.03, 1.57, 0.0, -1.57, -0.0, 1.57, -0.0, -1.57, 0.0, 1.57, -0.0, -1.57, 0.0, 1.57, 0.0, -1.57, -0.0, 1.56, 0.01, -1.56, 0.01, 1.58, 0.04, -1.54, -0.03, 1.52, -0.05, -1.53, 0.05], "structure": {"cell_A": [[5.984, 0.0, 0.0], [0.0, 11.632, 0.0], [0.0, 0.0, 56.0]], "symbols": "As Sr Sr As As As Sr Sr As As As Sr Sr As As Sr Sr As As As Sr Sr As As As Sr Sr As As Sr Sr As As As Sr Sr As As As Sr Sr As As Sr Sr As As As Sr Sr As As As Sr Sr As Ni O Ni O Ni O Ni O Ni O Ni O Ni O Ni O Ni O Ni O Ni O Ni O Ni O Ni O Ni O Ni O Ni O Ni O Ni O Ni O Ni O Ni O Ni O Ni O Ni O Ni O Ni O Ni O Ni O Ni O Ni O Ni O Ni O Ni O Ni O Ni O Ni O Ni O Ni O Ni O Ni O Ni O Ni O Ni O Ni O Ni O Ni O Ni O Ni O Ni O Ni O Ni O Ni O Ni O Ni O Ni O Ni O Ni O Ni O Ni O Ni O Ni O Ni O Ni O Ni O Ni O Ni O Ni O Ni O Ni O Ni O Ni O", "substrate_atoms": 56, "positions_from_the_learned_potential_A": [[0.09, 8.87, 7.29], [1.34, 6.18, 8.14], [5.9, 0.09, 8.26], [5.95, 3.26, 8.85], [4.44, 5.22, 8.97], [1.7, 9.26, 9.07], [2.99, 2.77, 10.15], [4.56, 8.39, 9.98], [1.56, 7.59, 10.99], [4.31, 0.03, 10.83], [0.03, 1.85, 10.98], [5.82, 4.96, 11.88], [1.34, 10.7, 11.95], [5.87, 7.98, 12.79], [2.88, 4.15, 12.93], [4.34, 1.41, 13.78], [2.84, 7.19, 13.83], [3.01, 10.29, 14.71], [1.39, 0.53, 14.76], [4.5, 4.54, 14.76], [0.01, 9.51, 15.72], [1.5, 3.69, 15.72], [4.5, 2.84, 16.68], [1.39, 6.85, 16.69], [3.01, 8.72, 16.73], [2.84, 0.19, 17.61], [4.34, 5.97, 17.66], [2.88, 3.23, 18.51], [5.87, 11.03, 18.65], [1.35, 8.29, 19.5], [5.83, 2.43, 19.55], [0.01, 5.54, 20.43], [4.38, 7.41, 20.47], [1.51, 11.42, 20.48], [3.0, 4.75, 21.44], [4.5, 10.57, 21.44], [1.51, 9.72, 22.39], [4.38, 2.1, 22.4], [0.01, 3.97, 22.45], [5.83, 7.07, 23.33], [1.35, 1.22, 23.37], [5.87, 10.11, 24.23], [2.88, 6.33, 24.29], [4.29, 3.55, 25.2], [2.81, 9.34, 25.32], [3.02, 0.78, 26.21], [1.3, 2.59, 26.29], [4.52, 6.73, 26.11], [5.98, 11.5, 27.04], [1.53, 5.91, 27.03], [4.69, 5.02, 27.94], [1.47, 9.11, 28.44], [3.0, 11.05, 28.37], [2.7, 2.5, 28.97], [4.45, 8.1, 29.02], [2.97, 5.4, 29.62], [3.55, 6.72, 48.7], [5.05, 11.09, 48.71], [3.55, 9.63, 48.7], [5.05, 8.18, 48.71], [5.05, 11.09, 46.61], [3.55, 9.63, 46.59], [5.05, 8.18, 46.61], [3.55, 6.72, 46.59], [3.55, 9.63, 44.51], [5.05, 8.18, 44.5], [3.55, 6.72, 44.51], [5.05, 11.09, 44.5], [5.05, 8.18, 42.41], [3.55, 6.73, 42.41], [5.05, 11.09, 42.41], [3.55, 9.63, 42.41], [3.55, 6.72, 40.34], [5.05, 11.08, 40.34], [3.55, 9.63, 40.34], [5.05, 8.17, 40.34], [5.05, 11.08, 38.26], [3.55, 9.62, 38.26], [5.05, 8.17, 38.26], [3.55, 6.71, 38.26], [3.55, 9.62, 36.16], [5.05, 8.18, 36.19], [3.55, 6.72, 36.17], [5.05, 11.08, 36.17], [5.05, 8.17, 34.07], [3.56, 6.73, 34.1], [5.06, 11.07, 34.04], [3.56, 9.62, 34.07], [3.56, 0.87, 31.96], [5.05, 11.07, 31.94], [3.52, 9.63, 31.99], [5.02, 8.17, 31.75], [3.55, 0.91, 48.7], [5.05, 5.27, 48.71], [3.55, 3.82, 48.7], [5.05, 2.36, 48.71], [5.05, 5.27, 46.61], [3.55, 3.82, 46.59], [5.05, 2.36, 46.61], [3.55, 0.91, 46.59], [3.55, 3.82, 44.51], [5.05, 2.36, 44.5], [3.55, 0.91, 44.51], [5.05, 5.27, 44.5], [5.05, 2.36, 42.41], [3.55, 0.91, 42.41], [5.05, 5.27, 42.41], [3.55, 3.82, 42.41], [3.55, 0.9, 40.34], [5.05, 5.27, 40.34], [3.55, 3.81, 40.34], [5.05, 2.36, 40.34], [5.05, 5.26, 38.26], [3.55, 3.81, 38.26], [5.05, 2.35, 38.26], [3.55, 0.9, 38.26], [3.55, 3.8, 36.16], [5.05, 2.35, 36.18], [3.55, 0.9, 36.15], [5.05, 5.26, 36.19], [5.04, 2.36, 34.05], [3.55, 0.9, 34.05], [5.05, 5.26, 34.09], [3.55, 3.79, 34.08], [3.53, 6.67, 31.95], [5.1, 5.27, 32.08], [3.57, 3.89, 31.92], [5.05, 2.35, 31.91], [0.56, 6.72, 48.7], [2.06, 11.09, 48.71], [0.56, 9.63, 48.7], [2.06, 8.18, 48.71], [2.06, 11.09, 46.61], [0.56, 9.63, 46.59], [2.06, 8.18, 46.61], [0.56, 6.72, 46.59], [0.56, 9.63, 44.51], [2.06, 8.18, 44.5], [0.56, 6.72, 44.51], [2.06, 11.09, 44.5], [2.06, 8.18, 42.41], [0.56, 6.73, 42.41], [2.06, 11.09, 42.41], [0.56, 9.63, 42.41], [0.56, 6.72, 40.34], [2.06, 11.08, 40.34], [0.56, 9.63, 40.34], [2.06, 8.17, 40.34], [2.06, 11.08, 38.26], [0.56, 9.62, 38.26], [2.06, 8.17, 38.26], [0.56, 6.71, 38.26], [0.56, 9.62, 36.16], [2.06, 8.18, 36.18], [0.56, 6.72, 36.17], [2.06, 11.08, 36.16], [2.05, 8.17, 34.06], [0.54, 6.74, 34.12], [2.04, 11.07, 34.05], [0.54, 9.62, 34.07], [0.56, 0.89, 31.95], [2.05, 11.08, 31.99], [0.59, 9.61, 31.82], [2.06, 8.16, 32.01], [0.56, 0.91, 48.7], [2.06, 5.27, 48.71], [0.56, 3.82, 48.7], [2.06, 2.36, 48.71], [2.06, 5.27, 46.61], [0.56, 3.82, 46.59], [2.06, 2.36, 46.61], [0.56, 0.91, 46.59], [0.56, 3.82, 44.51], [2.06, 2.36, 44.5], [0.56, 0.91, 44.51], [2.06, 5.27, 44.5], [2.06, 2.36, 42.41], [0.56, 0.91, 42.41], [2.06, 5.27, 42.41], [0.56, 3.82, 42.41], [0.56, 0.9, 40.34], [2.06, 5.27, 40.34], [0.56, 3.81, 40.34], [2.06, 2.36, 40.34], [2.06, 5.26, 38.26], [0.56, 3.81, 38.26], [2.06, 2.35, 38.26], [0.56, 0.9, 38.26], [0.56, 3.8, 36.17], [2.06, 2.34, 36.18], [0.56, 0.9, 36.16], [2.06, 5.26, 36.19], [2.06, 2.36, 34.07], [0.57, 0.91, 34.05], [2.05, 5.26, 34.11], [0.57, 3.77, 34.1], [0.57, 6.7, 32.0], [2.0, 5.26, 32.14], [0.55, 3.84, 31.98], [2.07, 2.34, 31.74]], "relaxed_positions_A": [[0.09, 8.87, 7.29], [1.34, 6.18, 8.14], [5.9, 0.09, 8.26], [5.95, 3.26, 8.85], [4.44, 5.22, 8.97], [1.7, 9.26, 9.07], [2.99, 2.77, 10.15], [4.56, 8.39, 9.98], [1.56, 7.59, 10.99], [4.31, 0.03, 10.83], [0.03, 1.85, 10.98], [5.82, 4.96, 11.88], [1.34, 10.7, 11.95], [5.87, 7.98, 12.79], [2.88, 4.15, 12.93], [4.34, 1.41, 13.78], [2.84, 7.19, 13.83], [3.01, 10.29, 14.71], [1.39, 0.53, 14.76], [4.5, 4.54, 14.76], [0.01, 9.51, 15.72], [1.5, 3.69, 15.72], [4.5, 2.84, 16.68], [1.39, 6.85, 16.69], [3.01, 8.72, 16.73], [2.84, 0.19, 17.61], [4.34, 5.97, 17.66], [2.88, 3.23, 18.51], [5.87, 11.03, 18.65], [1.35, 8.29, 19.5], [5.83, 2.43, 19.55], [0.01, 5.54, 20.43], [4.38, 7.41, 20.47], [1.51, 11.42, 20.48], [3.0, 4.75, 21.44], [4.5, 10.57, 21.44], [1.51, 9.72, 22.39], [4.38, 2.1, 22.4], [0.01, 3.97, 22.45], [5.83, 7.07, 23.33], [1.35, 1.22, 23.37], [5.87, 10.11, 24.23], [2.9, 6.31, 24.34], [4.32, 3.54, 25.27], [2.83, 9.31, 25.36], [3.02, 0.77, 26.26], [1.33, 2.59, 26.4], [4.55, 6.71, 26.19], [6.01, 11.49, 27.1], [1.57, 5.88, 27.12], [4.71, 5.03, 28.08], [1.51, 9.06, 28.44], [3.03, 10.99, 28.4], [2.69, 2.43, 29.23], [4.49, 8.12, 29.27], [3.0, 5.38, 29.78], [3.54, 6.74, 48.59], [5.04, 11.1, 48.6], [3.54, 9.65, 48.59], [5.04, 8.19, 48.6], [5.04, 11.1, 46.5], [3.54, 9.65, 46.48], [5.04, 8.2, 46.5], [3.54, 6.74, 46.48], [3.55, 9.65, 44.4], [5.04, 8.2, 44.38], [3.55, 6.74, 44.4], [5.04, 11.1, 44.38], [5.04, 8.2, 42.3], [3.55, 6.74, 42.3], [5.04, 11.1, 42.3], [3.55, 9.65, 42.3], [3.55, 6.74, 40.22], [5.04, 11.1, 40.22], [3.55, 9.64, 40.22], [5.04, 8.19, 40.22], [5.04, 11.09, 38.15], [3.55, 9.64, 38.15], [5.04, 8.19, 38.15], [3.55, 6.73, 38.15], [3.55, 9.63, 36.08], [5.04, 8.19, 36.08], [3.55, 6.73, 36.09], [5.04, 11.09, 36.08], [5.03, 8.17, 33.97], [3.56, 6.74, 34.03], [5.05, 11.08, 34.0], [3.56, 9.63, 34.01], [3.56, 0.85, 31.96], [5.04, 11.06, 31.95], [3.5, 9.63, 31.99], [5.01, 8.18, 31.78], [3.54, 0.93, 48.59], [5.04, 5.29, 48.6], [3.54, 3.83, 48.59], [5.04, 2.38, 48.6], [5.04, 5.29, 46.5], [3.54, 3.83, 46.48], [5.04, 2.38, 46.5], [3.54, 0.93, 46.48], [3.55, 3.83, 44.4], [5.04, 2.38, 44.38], [3.55, 0.93, 44.4], [5.04, 5.29, 44.38], [5.04, 2.38, 42.3], [3.55, 0.93, 42.3], [5.04, 5.29, 42.3], [3.55, 3.83, 42.3], [3.55, 0.92, 40.22], [5.04, 5.28, 40.22], [3.55, 3.83, 40.22], [5.04, 2.37, 40.22], [5.04, 5.28, 38.15], [3.55, 3.82, 38.15], [5.04, 2.37, 38.15], [3.55, 0.92, 38.15], [3.55, 3.81, 36.08], [5.04, 2.35, 36.08], [3.55, 0.91, 36.08], [5.04, 5.26, 36.1], [5.03, 2.36, 33.98], [3.54, 0.91, 34.0], [5.04, 5.26, 34.05], [3.54, 3.78, 34.01], [3.51, 6.64, 31.88], [5.1, 5.27, 32.08], [3.55, 3.93, 31.86], [5.03, 2.33, 31.88], [0.55, 6.74, 48.59], [2.05, 11.1, 48.6], [0.55, 9.65, 48.59], [2.05, 8.19, 48.6], [2.05, 11.1, 46.5], [0.55, 9.65, 46.48], [2.05, 8.2, 46.5], [0.55, 6.74, 46.48], [0.55, 9.65, 44.4], [2.05, 8.2, 44.38], [0.55, 6.74, 44.4], [2.05, 11.1, 44.38], [2.05, 8.2, 42.3], [0.56, 6.74, 42.3], [2.05, 11.1, 42.3], [0.56, 9.65, 42.3], [0.56, 6.74, 40.22], [2.05, 11.1, 40.22], [0.56, 9.64, 40.22], [2.05, 8.19, 40.22], [2.05, 11.09, 38.15], [0.56, 9.64, 38.15], [2.05, 8.19, 38.15], [0.56, 6.73, 38.15], [0.55, 9.63, 36.07], [2.05, 8.19, 36.09], [0.55, 6.73, 36.1], [2.05, 11.09, 36.08], [2.05, 8.17, 34.01], [0.53, 6.75, 34.05], [2.04, 11.07, 34.01], [0.54, 9.62, 33.99], [0.54, 0.87, 31.95], [2.05, 11.08, 31.99], [0.58, 9.61, 31.88], [2.05, 8.16, 32.0], [0.55, 0.93, 48.59], [2.05, 5.29, 48.6], [0.55, 3.83, 48.59], [2.05, 2.38, 48.6], [2.05, 5.29, 46.5], [0.55, 3.83, 46.48], [2.05, 2.38, 46.5], [0.55, 0.93, 46.48], [0.55, 3.83, 44.4], [2.05, 2.38, 44.38], [0.55, 0.93, 44.4], [2.05, 5.29, 44.38], [2.05, 2.38, 42.3], [0.56, 0.93, 42.3], [2.05, 5.29, 42.3], [0.56, 3.83, 42.3], [0.56, 0.92, 40.22], [2.05, 5.28, 40.22], [0.56, 3.83, 40.22], [2.05, 2.37, 40.22], [2.05, 5.28, 38.15], [0.56, 3.82, 38.15], [2.05, 2.37, 38.15], [0.56, 0.92, 38.15], [0.55, 3.8, 36.09], [2.05, 2.35, 36.07], [0.56, 0.91, 36.07], [2.05, 5.27, 36.11], [2.06, 2.36, 33.96], [0.56, 0.92, 33.99], [2.05, 5.26, 34.08], [0.56, 3.77, 34.04], [0.56, 6.7, 32.01], [1.95, 5.25, 32.15], [0.53, 3.81, 31.99], [2.05, 2.33, 31.74]], "largest_force_eV_per_A": 0.079}, "notes_on_the_results": {"warnings": ["Sr₃As₄'s bare levels, and so the dipole, are those of its partly filled plane, and may be far from a real surface's. So may the line-up, where the crystals hardly bond."]}, "run_times": ["structure search with the learned potential PET-MAD and D3 (200 atoms): 370 s on 16 vCPUs (AMD EPYC).", "r²SCAN+rVV10 potentials and edges of a bulk crystal in our DFT code, 2 runs (4 to 14 atoms): 7 to 22 s each on 16 vCPUs (AMD EPYC).", "HSE06 band edges of a bulk crystal in our DFT code, 2 runs (4 to 14 atoms): 9 to 25 s each on 16 vCPUs (AMD EPYC).", "r²SCAN+rVV10 relaxation of a slab in our DFT code (200 atoms): 1,570 s on 60 vCPUs (AMD EPYC).", "r²SCAN+rVV10 single point of a slab in our DFT code (200 atoms): 541 s on 60 vCPUs (Intel Xeon).", "r²SCAN+rVV10 relaxation of a slab in our DFT code, 2 runs (56 to 144 atoms): 113 to 1,089 s each on 16 vCPUs (AMD EPYC, Intel Xeon).", "r²SCAN+rVV10 single point of a slab in our DFT code, 2 runs (56 to 144 atoms): 47 to 414 s each on 16 vCPUs (AMD EPYC, Intel Xeon)."]}